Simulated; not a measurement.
{"series": "incorporation of an adatom, as the face changes (dopant: Be; its sublattice: cation sites; crystal: AlN; cover: none)", "what_changes": "the face", "about": "These values are gathered from the members' own records, and the series may have further members that aren't given here. A pair of members is compared in the methods that have both. The methods disagree on it if two put it in opposite orders, each by more than any stated margin, and it's otherwise too close to tell if one is within that margin. Signs are counted likewise. A percentage is null where the mean size is within the margin. Agreement between methods doesn't show that they're right.", "quantities": [{"quantity": "the incorporation energy, in eV", "methods_and_checks": ["Plane-wave PAW DFT on slabs in the DFT code, with no zero-point terms. A learned potential proposed the structures, r²SCAN+rVV10 converged them, and any other method is a single point on those. This sort of energy hasn't been checked against measurements. RPBE has no dispersion term, so can put a state that dispersion binds, as it does a large adsorbed molecule, far too high. The methods' agreement is therefore also counted without it."], "members": [{"member": "(10-10)", "r²SCAN+rVV10": -0.52, "HSE06-D3(BJ)": -0.55, "rev-vdW-DF2": -0.76, "RPBE": -0.77, "ωB97M-V": -0.74}, {"member": "(11-20)", "r²SCAN+rVV10": -0.5, "HSE06-D3(BJ)": -0.56, "rev-vdW-DF2": -0.61, "RPBE": -0.65, "ωB97M-V": -0.56}], "agreement": {"margin": 0.03, "all methods but RPBE": {"on_each_member's_sign": {"agree": 2, "disagree": 0}, "on_each_pair's_order": {"agree": 0, "disagree": 0, "too_close_to_tell": 1}}, "all methods": {"on_each_member's_sign": {"agree": 2, "disagree": 0}, "on_each_pair's_order": {"agree": 0, "disagree": 0, "too_close_to_tell": 1}}, "HSE06-D3(BJ) against r²SCAN+rVV10": {"on_each_member's_sign": {"agree": 2, "disagree": 0}, "on_each_pair's_order": {"agree": 0, "disagree": 0, "too_close_to_tell": 1}, "mean_difference": -0.045, "mean_absolute_difference_as_percent_of_the_mean_size": 8.8, "mean_absolute_difference_in_changes_between_members_as_percent_of_their_mean_size": null}, "rev-vdW-DF2 against r²SCAN+rVV10": {"on_each_member's_sign": {"agree": 2, "disagree": 0}, "on_each_pair's_order": {"agree": 0, "disagree": 0, "too_close_to_tell": 1}, "mean_difference": -0.175, "mean_absolute_difference_as_percent_of_the_mean_size": 34.3, "mean_absolute_difference_in_changes_between_members_as_percent_of_their_mean_size": null}, "ωB97M-V against r²SCAN+rVV10": {"on_each_member's_sign": {"agree": 2, "disagree": 0}, "on_each_pair's_order": {"agree": 0, "disagree": 0, "too_close_to_tell": 1}, "mean_difference": -0.14, "mean_absolute_difference_as_percent_of_the_mean_size": 27.5, "mean_absolute_difference_in_changes_between_members_as_percent_of_their_mean_size": null}, "RPBE against r²SCAN+rVV10": {"on_each_member's_sign": {"agree": 2, "disagree": 0}, "on_each_pair's_order": {"agree": 0, "disagree": 0, "too_close_to_tell": 1}, "mean_difference": -0.2, "mean_absolute_difference_as_percent_of_the_mean_size": 39.2, "mean_absolute_difference_in_changes_between_members_as_percent_of_their_mean_size": null}}}]}